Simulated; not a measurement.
{"material": "F-43m AlAs(110) on P3₁21 BaZnO₂(01-12)", "family": "junctions of semiconductors and insulators", "design": {"substrate": "BaZnO2", "film": "AlAs", "fit": 1}, "method": "One abrupt interface between two stoichiometric slabs in vacuum, at 0 K, with the film strained to the substrate. Indices are on the axes of each space group's standard setting. Each crystal was relaxed beforehand in r²SCAN+rVV10 in VASP. The learned potential PET-MAD ranked its faces and endings, and with D3 chose the arrangement, and but for magnetic metals and some other magnets set the film's thinning and inner displacements and each slab's far face, which DFT holds as they are. r²SCAN+rVV10 in our DFT code (PAW, 480 eV, dipole correction) relaxed up to 6 Å on each side of the interface, and the same atoms of each slab alone, for up to three pairs of endings. The values are those of the pair with the highest work of separation less the cost of its two cuts, which is the potential's less what the bare slabs gain in DFT. Band edges are those of the unstrained bulk crystals in HSE06, plus any spin–orbit shift from r²SCAN in VASP, lined up by the atoms' potentials in each slab's middle, and followed to the interface along any field there.", "check_against_measurements": {"summary": "The valence offsets were compared with published measurements on 103 pairs, whatever face was measured, and the conduction offsets on 40, many of them derived from measured gaps. They were 0.91 and 0.93 eV off (root mean square). Half of the valence offsets were within 0.38 eV, but 19 missed by over 1 eV, and the worst by 3.9 eV. Sorted afterwards, those with a face that is said to be made neutral by a partly filled plane, or with a warning of a field, did no better than predicting no change, and those with a gap of over 6 eV were about 1.2 eV off. The work and the dipole are unchecked. About a fifth of the library was added after this comparison: most of its magnets, ordered alloys and semimetals, every crystal of over 24 atoms, and those with Pr, Nd or a noble gas.", "properties": {"valence offset": {"bar": "missed, with a mean error in a change of 0.92 eV, against a bar of 0.35 and 1.76 for predicting no change", "least_change_taken_as_resolved": "0.95 eV"}, "conduction offset": {"bar": "missed, with a mean error in a change of 0.70 eV, against a bar of 0.35 and 1.42 for predicting no change", "least_change_taken_as_resolved": "0.95 eV"}}}, "known_limit": "Our DFT code often warns that a k-mesh, which is shifted off Γ, lacks the crystal's symmetry. For 107 bulk crystals with that warning, the HSE06 gaps were within 0.1 eV of VASP's. Its effect on the slabs is untested.", "warnings": ["Nothing tests how far the two crystals would react in time, or whether this interface could be grown. Other faces, endings or oxygen contents can give very different values."], "caution": "Some of these results are doubtful; see the notes after them.", "substrate": {"formula": "BaZnO2", "space_group": "P3_121", "lattice_lengths_A": [5.863, 5.863, 6.701], "face": "(01-12)", "cells_in_the_ending": 1, "outer_planes_before_relaxing": "O, O at 0.3 Å, Ba₃Zn₂O at 1.2 Å, ZnO at 1.5 Å (the cut goes through a plane of O₂, and leaves it partly filled, with O)", "on_the_relaxed_bare_face": "each element's outermost atom lies at a depth of 0.0 Å for O, 0.8 Å for Ba and 1.1 Å for Zn", "hse06_gap_eV": 3.98, "r2scan_rvv10_gap_without_spin_orbit_coupling_eV": 2.82, "spin_orbit_coupling_included": true, "bare_ionisation_energy_eV": 5.97, "bare_electron_affinity_eV": 1.99}, "film": {"formula": "AlAs", "space_group": "F-43m", "lattice_lengths_A": [5.667, 5.667, 5.667], "face": "(110)", "cells_in_the_ending": 1, "outer_planes_before_relaxing": "AlAs, AlAs at 2.0 Å", "on_the_relaxed_bare_face": "each element's outermost atom lies at a depth of 0.0 Å for As and 0.7 Å for Al", "note": "The lattice lengths are the unstrained crystal's, and the bare levels the strained film's.", "hse06_gap_eV": 1.98, "r2scan_rvv10_gap_without_spin_orbit_coupling_eV": 1.76, "spin_orbit_coupling_included": true, "bare_ionisation_energy_eV": 5.85, "bare_electron_affinity_eV": 3.87}, "fit": "3 cells of AlAs(110) on 1 of BaZnO₂(01-12), with [001] along [2-1-10], in 71.3 Å² and 138 atoms; the film is strained by +3.5% and +1.2% in the plane and −1.4% along its normal", "values": {"valence_offset_eV": 1.5, "conduction_offset_eV": -0.51, "work_of_separation_J_per_m2": 1.97, "shortest_distance_across_A": 1.75, "interface_dipole_eV": 1.38, "alignment": "straddling (type I), with the lower conduction edge in AlAs and the higher valence edge in AlAs"}, "standard_errors": {}, "definitions": {"valence_offset_eV": "The film's valence edge less the substrate's.", "conduction_offset_eV": "The film's conduction edge less the substrate's.", "work_of_separation_J_per_m2": "The energy to part the interface into two relaxed slabs, with the film still strained.", "shortest_distance_across_A": "The shortest distance between an atom of the substrate and one of the film.", "interface_dipole_eV": "How far joining raises the film's levels against the substrate's, from where a common vacuum level puts them."}, "search": ["the learned potential PET-MAD, with D3's dispersion, relaxed 32 placings, and has a work of separation of 1.99 J/m² for this one", "BaZnO₂ ends, before relaxing and in one cell of its face, in O, O at 0.3 Å, Ba₃Zn₂O at 1.2 Å, ZnO at 1.5 Å (the cut goes through a plane of O₂, and leaves it partly filled, with O)", "AlAs ends, before relaxing and in one cell of its face, in AlAs, AlAs at 2.0 Å"], "other_endings": [], "bonding": "shortest distance across 1.75 Å (Al–O, the film's atom first); contacts within 1.17 times their covalent radii and 0.7 Å of both atoms' shortest: Al–O 4.2 per nm² at 1.75–1.79 Å, As–Zn 2.8 per nm² at 2.60–2.77 Å, As–Ba 4.2 per nm² at 3.37–3.40 Å", "structure": {"cell_A": [[5.863, 0.0, 0.0], [0.0, 12.166, 0.0], [0.0, 0.0, 50.4]], "symbols": "O O Zn O Ba Ba Zn Ba O Zn O O O O Zn O Ba Ba Zn Ba O Zn O O O O Zn O Ba Ba Zn Ba O Zn O O O O Zn O Ba Ba Zn Ba O Zn O O O O Zn O Ba Ba Zn Ba O Zn O O O O Zn O Ba Ba Zn Ba O Zn O O O O Zn O Ba Ba Zn Ba O Zn O O Al As Al As Al As Al As Al As Al As Al As Al As Al As Al As Al As Al As Al As Al As Al As Al As Al As Al As Al As Al As Al As Al As Al As Al As Al As Al As Al As", "substrate_atoms": 84, "positions_from_the_learned_potential_A": [[5.49, 4.65, 7.21], [2.18, 8.6, 7.53], [3.78, 8.88, 8.29], [4.27, 2.1, 8.3], [0.95, 2.71, 8.0], [0.94, 6.5, 8.11], [3.62, 0.43, 8.52], [0.9, 10.53, 8.34], [4.14, 10.84, 8.49], [4.16, 4.15, 8.37], [2.49, 4.56, 9.19], [5.13, 8.23, 9.38], [1.94, 0.64, 9.58], [5.36, 4.19, 10.21], [1.23, 4.69, 10.77], [1.28, 10.14, 10.91], [3.9, 10.46, 11.14], [3.81, 2.37, 11.01], [0.51, 8.39, 10.98], [3.97, 6.27, 11.0], [1.33, 6.69, 11.11], [1.19, 12.14, 11.21], [5.35, 0.36, 11.98], [2.12, 3.97, 12.31], [5.04, 8.65, 12.51], [2.42, 0.03, 12.85], [4.15, 0.46, 13.57], [4.26, 5.89, 13.66], [1.01, 6.25, 13.76], [0.9, 10.25, 13.79], [3.43, 4.17, 13.79], [1.01, 2.09, 13.83], [4.26, 2.44, 13.93], [4.15, 7.88, 14.02], [2.42, 8.31, 14.74], [5.04, 11.86, 15.08], [2.11, 4.41, 15.31], [5.35, 7.96, 15.64], [1.22, 8.39, 16.36], [1.33, 1.66, 16.46], [3.94, 2.01, 16.56], [3.84, 6.01, 16.59], [0.5, 12.1, 16.59], [3.94, 10.02, 16.63], [1.33, 10.37, 16.73], [1.22, 3.64, 16.82], [5.35, 4.07, 17.54], [2.11, 7.62, 17.88], [5.04, 0.17, 18.1], [2.42, 3.72, 18.44], [4.15, 4.15, 19.16], [4.26, 9.59, 19.25], [1.01, 9.94, 19.35], [0.9, 1.78, 19.39], [3.43, 7.86, 19.39], [1.01, 5.78, 19.42], [4.26, 6.14, 19.52], [4.15, 11.57, 19.62], [2.42, 12.0, 20.34], [5.04, 3.38, 20.67], [2.06, 8.08, 20.84], [5.44, 11.65, 21.12], [1.22, 12.08, 22.02], [1.27, 5.39, 22.11], [3.9, 5.68, 22.12], [3.89, 9.71, 22.18], [0.5, 3.62, 22.15], [4.01, 1.4, 22.36], [1.35, 1.91, 22.37], [1.11, 7.42, 22.33], [5.34, 7.7, 23.36], [2.34, 11.41, 23.5], [5.08, 3.81, 23.69], [2.37, 7.66, 23.81], [3.94, 7.65, 24.86], [4.16, 1.9, 25.68], [0.79, 1.46, 24.92], [0.89, 5.73, 24.85], [3.64, 11.44, 25.01], [0.84, 9.69, 24.88], [5.25, 11.72, 24.1], [4.08, 3.79, 25.3], [4.21, 5.79, 25.74], [4.16, 9.43, 25.69], [3.22, 9.73, 42.53], [2.06, 11.75, 43.19], [0.73, 11.75, 41.13], [5.14, 9.73, 41.04], [3.64, 9.73, 39.06], [2.18, 11.76, 39.09], [0.72, 11.76, 37.1], [5.13, 9.73, 37.1], [3.65, 9.73, 35.12], [2.2, 11.76, 35.12], [0.72, 11.76, 33.15], [5.13, 9.73, 33.15], [3.65, 9.75, 31.18], [2.2, 11.77, 31.15], [0.73, 11.74, 29.15], [5.16, 9.71, 29.21], [3.56, 9.56, 27.35], [2.31, 11.72, 27.22], [3.22, 1.62, 42.53], [2.06, 3.64, 43.19], [0.73, 3.64, 41.13], [5.14, 1.61, 41.04], [3.64, 1.62, 39.06], [2.18, 3.65, 39.09], [0.72, 3.65, 37.1], [5.13, 1.62, 37.1], [3.65, 1.62, 35.12], [2.2, 3.65, 35.12], [0.72, 3.65, 33.15], [5.13, 1.62, 33.15], [3.67, 1.61, 31.15], [2.2, 3.64, 31.18], [0.7, 3.69, 29.23], [5.19, 1.63, 29.17], [3.56, 1.68, 27.32], [2.11, 3.7, 27.23], [3.22, 5.67, 42.53], [2.06, 7.7, 43.19], [0.73, 7.7, 41.13], [5.14, 5.67, 41.04], [3.64, 5.68, 39.06], [2.18, 7.7, 39.09], [0.72, 7.7, 37.1], [5.13, 5.67, 37.1], [3.65, 5.67, 35.12], [2.2, 7.7, 35.12], [0.72, 7.7, 33.15], [5.13, 5.67, 33.15], [3.63, 5.66, 31.21], [2.23, 7.71, 31.24], [0.69, 7.68, 29.34], [5.11, 5.68, 29.25], [3.5, 5.78, 27.39], [2.0, 7.69, 27.35]], "relaxed_positions_A": [[5.49, 4.65, 7.21], [2.18, 8.6, 7.53], [3.78, 8.88, 8.29], [4.27, 2.1, 8.3], [0.95, 2.71, 8.0], [0.94, 6.5, 8.11], [3.62, 0.43, 8.52], [0.9, 10.53, 8.34], [4.14, 10.84, 8.49], [4.16, 4.15, 8.37], [2.49, 4.56, 9.19], [5.13, 8.23, 9.38], [1.94, 0.64, 9.58], [5.36, 4.19, 10.21], [1.23, 4.69, 10.77], [1.28, 10.14, 10.91], [3.9, 10.46, 11.14], [3.81, 2.37, 11.01], [0.51, 8.39, 10.98], [3.97, 6.27, 11.0], [1.33, 6.69, 11.11], [1.19, 12.14, 11.21], [5.35, 0.36, 11.98], [2.12, 3.97, 12.31], [5.04, 8.65, 12.51], [2.42, 0.03, 12.85], [4.15, 0.46, 13.57], [4.26, 5.89, 13.66], [1.01, 6.25, 13.76], [0.9, 10.25, 13.79], [3.43, 4.17, 13.79], [1.01, 2.09, 13.83], [4.26, 2.44, 13.93], [4.15, 7.88, 14.02], [2.42, 8.31, 14.74], [5.04, 11.86, 15.08], [2.11, 4.41, 15.31], [5.35, 7.96, 15.64], [1.22, 8.39, 16.36], [1.33, 1.66, 16.46], [3.94, 2.01, 16.56], [3.84, 6.01, 16.59], [0.5, 12.1, 16.59], [3.94, 10.02, 16.63], [1.33, 10.37, 16.73], [1.22, 3.64, 16.82], [5.35, 4.07, 17.54], [2.11, 7.62, 17.88], [5.04, 0.17, 18.1], [2.42, 3.72, 18.44], [4.15, 4.15, 19.16], [4.26, 9.59, 19.25], [1.01, 9.94, 19.35], [0.9, 1.78, 19.39], [3.43, 7.86, 19.39], [1.01, 5.78, 19.42], [4.26, 6.14, 19.52], [4.15, 11.57, 19.62], [2.42, 12.0, 20.34], [5.04, 3.38, 20.67], [2.06, 8.09, 20.84], [5.44, 11.64, 21.12], [1.21, 12.07, 22.02], [1.28, 5.39, 22.1], [3.91, 5.7, 22.12], [3.88, 9.73, 22.18], [0.5, 3.62, 22.15], [4.01, 1.41, 22.35], [1.35, 1.91, 22.36], [1.12, 7.42, 22.33], [5.33, 7.71, 23.34], [2.33, 11.41, 23.5], [5.07, 3.82, 23.68], [2.37, 7.66, 23.81], [3.94, 7.65, 24.86], [4.2, 1.92, 25.71], [0.79, 1.45, 24.91], [0.89, 5.73, 24.85], [3.64, 11.44, 25.01], [0.83, 9.69, 24.86], [5.23, 11.72, 24.08], [4.09, 3.79, 25.3], [4.21, 5.79, 25.74], [4.16, 9.43, 25.69], [3.22, 9.73, 42.56], [2.06, 11.75, 43.22], [0.73, 11.76, 41.16], [5.14, 9.73, 41.07], [3.63, 9.73, 39.09], [2.18, 11.76, 39.12], [0.72, 11.76, 37.13], [5.13, 9.73, 37.13], [3.65, 9.73, 35.15], [2.2, 11.76, 35.15], [0.72, 11.76, 33.18], [5.13, 9.73, 33.18], [3.65, 9.75, 31.2], [2.19, 11.76, 31.18], [0.74, 11.74, 29.17], [5.15, 9.72, 29.22], [3.57, 9.56, 27.35], [2.32, 11.72, 27.23], [3.22, 1.62, 42.56], [2.06, 3.64, 43.22], [0.73, 3.64, 41.16], [5.14, 1.62, 41.07], [3.63, 1.62, 39.09], [2.18, 3.65, 39.12], [0.72, 3.65, 37.13], [5.13, 1.62, 37.13], [3.65, 1.62, 35.15], [2.2, 3.65, 35.15], [0.72, 3.65, 33.18], [5.13, 1.62, 33.18], [3.67, 1.61, 31.18], [2.2, 3.64, 31.2], [0.69, 3.68, 29.24], [5.18, 1.62, 29.19], [3.58, 1.69, 27.33], [2.12, 3.7, 27.24], [3.22, 5.67, 42.56], [2.06, 7.7, 43.22], [0.73, 7.7, 41.16], [5.14, 5.67, 41.07], [3.63, 5.68, 39.09], [2.18, 7.71, 39.12], [0.72, 7.7, 37.13], [5.13, 5.68, 37.13], [3.65, 5.68, 35.15], [2.2, 7.7, 35.15], [0.72, 7.7, 33.18], [5.13, 5.68, 33.18], [3.63, 5.66, 31.23], [2.22, 7.71, 31.26], [0.69, 7.69, 29.35], [5.1, 5.68, 29.26], [3.51, 5.78, 27.39], [2.0, 7.69, 27.35]], "largest_force_eV_per_A": 0.013}, "notes_on_the_results": {"warnings": ["BaZnO₂'s bare levels, and so the dipole, are those of its partly filled plane, and may be far from a real surface's. So may the line-up, where the crystals hardly bond.", "The joined cell has rearranged, moving an atom of O in BaZnO₂ by 2.9 Å, and another search could end elsewhere.", "The crystals have begun to react or mix, and the values include that. These atoms have lost at least half of their shortest bonds to their own crystal, and are bonded to the other: 1 O of BaZnO₂ (from Zn to Al)."]}, "run_times": ["structure search with the learned potential PET-MAD and D3 (138 atoms): 488 s on 16 vCPUs (AMD EPYC).", "r²SCAN+rVV10 potentials and edges of a bulk crystal in our DFT code, 2 runs (2 to 12 atoms): 4 to 10 s each on 16 vCPUs (AMD EPYC, Intel Xeon).", "HSE06 band edges of a bulk crystal in our DFT code, 2 runs (2 to 12 atoms): 6 to 13 s each on 16 vCPUs (AMD EPYC).", "r²SCAN+rVV10 relaxation of a slab in our DFT code, 3 runs (54 to 138 atoms): 44 to 369 s each on 16 vCPUs (AMD EPYC).", "r²SCAN+rVV10 single point of a slab in our DFT code, 3 runs (54 to 138 atoms): 19 to 153 s each on 16 vCPUs (AMD EPYC, Intel Xeon)."]}